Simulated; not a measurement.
{"formula": "Ba3SrMg8", "space_group": "P3m1", "property": "orbital make-up of the electronic states", "method": {"name": "r²SCAN, with Löwdin's projections of the states", "program": "our DFT code", "known_error": "In our tests on 61 crystals, our DFT code and VASP agreed within 0.05 eV on a centre and 1 point on a share nine times in ten, but another choice of orbitals often changes a share by 10 to 60% of itself, and typically moves a centre by 0.1 eV, or by 0.3 for an early metal's d and 0.7 for a metal's p."}, "notes": ["Our DFT code projects the states on free atoms' orbitals, made orthogonal by Löwdin's method, and our own script averages over energy, so counts and shares are approximate.", "A shell's centre is the mean energy of the middle 80% of its filled states, over all its element's atoms, and its marks are the means around their 10% and 90% points. Its count includes its share of the bonds, so a formally empty shell has one too.", "Energies are from the Fermi level, and states are counted down to −17 eV. A shell may have gaps between its marks, so its centre is a mean and needn't be a level. Weight in a distant band can pull a mark far out, and the centre too.", "Densities of states are of both spins, and are converged to about 5%, except beside narrow peaks and in dips. Those at the Fermi level are averaged over about 0.1 eV, so beside a steep edge they take in its tail.", "The empty d shells of Ba and Sr are projected on for the shares, and not for the counts.", "The d shells of Ba and Sr are wide enough to take in part of the neighbours' states, so their weight at the Fermi level can be too high.", "These states are calculated without spin–orbit coupling, which would split Ba 5p."], "caution": "Some of these results are doubtful; see the notes after them.", "structure": {"cell": {"a": 6.619, "c": 10.536}, "sites": [["Ba", "1a", 0, 0, 0], ["Ba", "1a", 0, 0, 0.3883], ["Ba", "1b", "1/3", "2/3", 0.5016], ["Sr", "1b", "1/3", "2/3", 0.8853], ["Mg", "1c", "2/3", "1/3", 0.4423], ["Mg", "1c", "2/3", "1/3", 0.9438], ["Mg", "3d", 0.5044, 0.4956, 0.1909], ["Mg", "3d", 0.8279, 0.1721, 0.6955]], "relaxed_in": "r²SCAN", "starting_structure": "a guess, made by putting other elements into another crystal's structure, and relaxing or resizing it with learned potentials"}, "values": {"filled_shells": {"Ba 5p": {"electrons_per_atom": 6.0, "centre_eV": -14.18, "lower_mark_eV": -14.4, "upper_mark_eV": -14.0}}, "states_at_the_fermi_level_per_eV_per_atom": 0.8, "mean_states_per_eV_per_atom_in_ranges_from_the_fermi_level": {"−1.5 to 0 eV": 0.58, "−0.3 to 0 eV": 0.85, "0 to 0.3 eV": 0.66, "0 to 1.5 eV": 0.78}, "shares_at_the_fermi_level_percent": {"Ba 5d": 41, "Sr 4d": 11, "the rest": 48}, "states_at_the_fermi_level_per_eV_per_atom_of_its_element": {"Ba 5d": 1.31, "Sr 4d": 1.07}}, "ground_state": {"method": "r²SCAN", "program": "our DFT code", "energy_above_hull_meV_per_atom": 3, "magnetic_order": "none"}, "notes_on_the_results": {"notes": ["Within 1.5 eV of the Fermi level the density of states, per eV and atom and averaged over about 0.1 eV, is highest (1.02) at +1.15 eV. Within 1.5 eV of the Fermi level it is lowest (0.36) at −1.20 eV.", "The rest of the states lies in shells that aren't named, such as most elements' outer s, or in no orbital, as between the atoms. At the Fermi level it is so large that the named shells are a poor description. Most metals' empty p shells aren't projected on, so their neighbours' counts and shares take in part of that weight.", "The remaining notes are on the crystal's structure and ground state.", "Learned potentials relaxed some other structures of this formula and put them higher, and DFT didn't calculate them, so one may still be lower."]}, "run_times": {"this_property": ["Our DFT code, r²SCAN single point with density of states, 2 runs (12 atoms, 144 k-points, 1,008-point k-mesh for the density of states): 41 to 51 s each on 16 vCPUs (AMD EPYC).", "Of these, the runs added for the analysis of the shells (methods run: r²SCAN) used 14 vCPU-minutes.", "Of these, the runs added for the analysis of the Fermi level (methods run: r²SCAN) used 11 vCPU-minutes.", "A calculation may also rest on runs that weren't added for it."]}}